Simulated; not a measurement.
{"material": "I-4 ZnGa₂Te₄(100) on P4/nmm BaZrN₂(001)", "family": "junctions of semiconductors and insulators", "design": {"substrate": "BaZrN2", "film": "ZnGa2Te4", "fit": 1}, "method": "One abrupt interface between two stoichiometric slabs in vacuum, at 0 K, with the film strained to the substrate. Indices are on the axes of each space group's standard setting. Each crystal was relaxed beforehand in r²SCAN+rVV10 in VASP. The learned potential PET-MAD ranked its faces and endings, and with D3 chose the arrangement, and but for magnetic metals and some other magnets set the film's thinning and inner displacements and each slab's far face, which DFT holds as they are. r²SCAN+rVV10 in our DFT code (PAW, 480 eV, dipole correction) relaxed up to 6 Å on each side of the interface, and the same atoms of each slab alone, for up to three pairs of endings. The values are those of the pair with the highest work of separation less the cost of its two cuts, which is the potential's less what the bare slabs gain in DFT. Band edges are those of the unstrained bulk crystals in HSE06, plus any spin–orbit shift from r²SCAN in VASP, lined up by the atoms' potentials in each slab's middle, and followed to the interface along any field there.", "check_against_measurements": {"summary": "The valence offsets were compared with published measurements on 103 pairs, whatever face was measured, and the conduction offsets on 40, many of them derived from measured gaps. They were 0.91 and 0.93 eV off (root mean square). Half of the valence offsets were within 0.38 eV, but 19 missed by over 1 eV, and the worst by 3.9 eV. Sorted afterwards, those with a face that is said to be made neutral by a partly filled plane, or with a warning of a field, did no better than predicting no change, and those with a gap of over 6 eV were about 1.2 eV off. The work and the dipole are unchecked. About a fifth of the library was added after this comparison: most of its magnets, ordered alloys and semimetals, every crystal of over 24 atoms, and those with Pr, Nd or a noble gas.", "properties": {"valence offset": {"bar": "missed, with a mean error in a change of 0.92 eV, against a bar of 0.35 and 1.76 for predicting no change", "least_change_taken_as_resolved": "0.95 eV"}, "conduction offset": {"bar": "missed, with a mean error in a change of 0.70 eV, against a bar of 0.35 and 1.42 for predicting no change", "least_change_taken_as_resolved": "0.95 eV"}}}, "known_limit": "Our DFT code often warns that a k-mesh, which is shifted off Γ, lacks the crystal's symmetry. For 107 bulk crystals with that warning, the HSE06 gaps were within 0.1 eV of VASP's. Its effect on the slabs is untested.", "warnings": ["Nothing tests how far the two crystals would react in time, or whether this interface could be grown. Other faces, endings or oxygen contents can give very different values."], "caution": "Some of these results are doubtful; see the notes after them.", "substrate": {"formula": "BaZrN2", "space_group": "P4/nmm", "lattice_lengths_A": [4.163, 4.163, 8.362], "face": "(001)", "cells_in_the_ending": 1, "outer_planes_before_relaxing": "BaN, Zr at 2.2 Å, N₂ at 2.9 Å", "on_the_relaxed_bare_face": "each element's outermost atom lies at a depth of 0.0 Å for Ba, 0.3 Å for N and 2.2 Å for Zr", "hse06_gap_eV": 1.98, "r2scan_rvv10_gap_without_spin_orbit_coupling_eV": 1.43, "spin_orbit_coupling_included": true, "bare_ionisation_energy_eV": 2.72, "bare_electron_affinity_eV": 0.74}, "film": {"formula": "ZnGa2Te4", "space_group": "I-4", "lattice_lengths_A": [5.977, 5.977, 11.822], "face": "(100)", "cells_in_the_ending": 1, "outer_planes_before_relaxing": "Te₂, ZnGa₂ at 1.6 Å, Te₄ at 3.1 Å (the cut goes through a plane of Te₄, and leaves it partly filled, with Te₂)", "on_the_relaxed_bare_face": "each element's outermost atom lies at a depth of 0.0 Å for Te, 1.5 Å for Ga and 2.0 Å for Zn", "note": "The lattice lengths are the unstrained crystal's, and the bare levels the strained film's.", "hse06_gap_eV": 1.54, "r2scan_rvv10_gap_without_spin_orbit_coupling_eV": 1.39, "spin_orbit_coupling_included": true, "bare_ionisation_energy_eV": 5.69, "bare_electron_affinity_eV": 4.15}, "fit": "1 cell of ZnGa₂Te₄(100) on 4 of BaZrN₂(001), with [010] along [110], in 69.3 Å² and 152 atoms; the film is strained by −0.4% and −1.5% in the plane and +1.0% along its normal", "values": {"valence_offset_eV": 0.29, "conduction_offset_eV": -0.15, "work_of_separation_J_per_m2": 0.55, "shortest_distance_across_A": 2.17, "interface_dipole_eV": 3.26, "alignment": "straddling (type I), with the lower conduction edge in ZnGa₂Te₄ and the higher valence edge in ZnGa₂Te₄"}, "standard_errors": {}, "definitions": {"valence_offset_eV": "The film's valence edge less the substrate's.", "conduction_offset_eV": "The film's conduction edge less the substrate's.", "work_of_separation_J_per_m2": "The energy to part the interface into two relaxed slabs, with the film still strained.", "shortest_distance_across_A": "The shortest distance between an atom of the substrate and one of the film.", "interface_dipole_eV": "How far joining raises the film's levels against the substrate's, from where a common vacuum level puts them."}, "search": ["the learned potential PET-MAD, with D3's dispersion, relaxed 32 placings, and has a work of separation of 0.63 J/m² for this one", "BaZrN₂ ends, before relaxing and in one cell of its face, in BaN, Zr at 2.2 Å, N₂ at 2.9 Å", "ZnGa₂Te₄ ends, before relaxing and in one cell of its face, in Te₂, ZnGa₂ at 1.6 Å, Te₄ at 3.1 Å (the cut goes through a plane of Te₄, and leaves it partly filled, with Te₂)"], "other_endings": [], "bonding": "shortest distance across 2.17 Å (Te–N, the film's atom first); contacts within 1.17 times their covalent radii and 0.7 Å of both atoms' shortest: Te–N 2.9 per nm² at 2.17–2.25 Å", "structure": {"cell_A": [[4.163, 4.163, 0.0], [-8.325, 8.325, 0.0], [0.0, 0.0, 64.0]], "symbols": "Ba N Zr N N Zr N Ba Ba N Zr N N Zr N Ba Ba N Zr N N Zr N Ba Ba N Zr N N Zr N Ba Ba N Zr N N Zr N Ba Ba N Zr N N Zr N Ba Ba N Zr N N Zr N Ba Ba N Zr N N Zr N Ba Ba N Zr N N Zr N Ba Ba N Zr N N Zr N Ba Ba N Zr N N Zr N Ba Ba N Zr N N Zr N Ba Te Te Zn Ga Ga Te Te Te Te Zn Ga Ga Te Te Te Te Zn Ga Ga Te Te Te Te Zn Ga Ga Te Te Te Te Zn Ga Ga Te Te Te Te Zn Ga Ga Te Te Te Te Zn Ga Ga Te Te Te Te Zn Ga Ga Te Te", "substrate_atoms": 96, "positions_from_the_learned_potential_A": [[-4.16, 6.24, 6.93], [-2.09, 4.16, 7.28], [-2.08, 4.16, 9.25], [0.0, 8.32, 9.99], [-2.08, 6.24, 9.99], [-4.16, 6.24, 10.71], [-4.16, 6.24, 12.7], [-2.08, 4.16, 12.88], [-4.16, 6.24, 15.43], [-2.08, 4.16, 15.61], [-2.08, 4.16, 17.6], [-4.16, 4.16, 18.33], [-2.08, 6.24, 18.33], [-4.16, 6.24, 19.07], [-4.16, 6.24, 21.06], [-2.08, 4.16, 21.24], [-4.16, 6.24, 23.79], [-2.08, 4.16, 23.97], [-2.07, 4.16, 25.97], [-4.16, 4.16, 26.64], [-2.08, 6.25, 26.65], [-4.17, 6.25, 27.39], [-4.17, 6.4, 29.33], [-2.09, 4.01, 29.92], [-4.16, 10.4, 6.93], [-2.09, 8.32, 7.28], [-2.08, 8.32, 9.25], [-4.16, 8.32, 9.99], [-2.08, 10.4, 9.99], [-4.16, 10.41, 10.71], [-4.16, 10.41, 12.7], [-2.08, 8.33, 12.88], [-4.16, 10.41, 15.43], [-2.08, 8.33, 15.61], [-2.08, 8.33, 17.6], [-4.16, 8.33, 18.33], [-2.08, 10.41, 18.33], [-4.16, 10.41, 19.07], [-4.16, 10.41, 21.06], [-2.08, 8.33, 21.24], [-4.16, 10.41, 23.79], [-2.08, 8.33, 23.97], [-2.08, 8.33, 25.96], [-4.17, 8.33, 26.62], [-2.09, 10.41, 26.66], [-4.16, 10.39, 27.43], [-4.15, 10.45, 29.39], [-2.11, 8.11, 29.92], [0.01, 2.08, 6.93], [-6.25, 8.32, 7.28], [-6.24, 8.32, 9.25], [-4.16, 12.48, 9.99], [-6.24, 10.4, 9.99], [-0.0, 2.08, 10.71], [0.0, 2.08, 12.7], [-6.24, 8.33, 12.88], [0.0, 2.08, 15.43], [-6.24, 8.33, 15.61], [-6.24, 8.33, 17.6], [0.0, 0.0, 18.33], [-6.24, 10.41, 18.33], [0.0, 2.08, 19.07], [0.0, 2.08, 21.06], [-6.24, 8.33, 21.24], [0.0, 2.08, 23.79], [-6.24, 8.33, 23.97], [-6.25, 8.33, 25.97], [-4.17, 12.48, 26.68], [2.08, 2.08, 26.68], [0.0, 2.07, 27.44], [-0.0, 2.12, 29.39], [-6.22, 8.09, 29.9], [0.01, 6.24, 6.93], [2.08, 4.16, 7.28], [2.08, 4.16, 9.25], [0.0, 4.16, 9.99], [2.08, 6.24, 9.99], [-0.0, 6.24, 10.71], [0.0, 6.24, 12.7], [2.08, 4.16, 12.88], [0.0, 6.24, 15.43], [2.08, 4.16, 15.61], [2.08, 4.16, 17.6], [0.0, 4.16, 18.33], [2.08, 6.24, 18.33], [0.0, 6.24, 19.07], [0.0, 6.24, 21.06], [2.08, 4.16, 21.24], [0.0, 6.24, 23.79], [2.08, 4.16, 23.97], [2.08, 4.16, 25.97], [0.01, 4.16, 26.68], [-2.08, 2.08, 26.66], [0.0, 6.26, 27.41], [0.0, 6.37, 29.36], [2.09, 4.02, 29.82], [-0.02, 1.38, 57.07], [-4.14, 9.46, 56.98], [2.68, 5.36, 55.04], [-2.64, 9.63, 54.97], [-6.31, 9.61, 55.55], [-2.04, 7.33, 53.96], [-2.08, 3.48, 53.92], [-6.37, 7.62, 53.7], [2.24, 3.22, 53.69], [-4.13, 7.48, 52.31], [0.01, 3.34, 52.31], [0.02, 7.5, 52.29], [0.01, 1.11, 50.9], [-4.15, 9.72, 50.88], [-0.14, 5.41, 50.71], [-4.02, 5.42, 50.69], [2.09, 5.42, 49.29], [-2.07, 9.58, 49.28], [-6.24, 9.58, 49.28], [-2.07, 7.36, 47.88], [-2.07, 3.48, 47.86], [-6.39, 7.49, 47.69], [2.22, 3.34, 47.68], [-4.16, 7.5, 46.27], [0.01, 3.33, 46.27], [0.0, 7.5, 46.26], [0.01, 1.11, 44.86], [-4.15, 9.72, 44.84], [-0.14, 5.41, 44.67], [-4.02, 5.42, 44.66], [2.09, 5.42, 43.25], [-2.07, 9.58, 43.25], [-6.24, 9.58, 43.24], [-2.07, 7.36, 41.84], [-2.07, 3.48, 41.82], [-6.39, 7.49, 41.65], [2.22, 3.34, 41.64], [-4.16, 7.5, 40.23], [0.01, 3.33, 40.23], [0.0, 7.5, 40.22], [0.01, 1.11, 38.82], [-4.15, 9.72, 38.8], [-0.14, 5.41, 38.63], [-4.02, 5.42, 38.62], [2.1, 5.36, 37.25], [-2.08, 9.59, 37.24], [-6.24, 9.57, 37.23], [-1.97, 7.36, 35.82], [-2.18, 3.46, 35.84], [-6.44, 7.5, 35.58], [2.3, 3.29, 35.54], [-4.14, 7.0, 34.55], [-0.01, 3.89, 34.59], [-0.01, 7.64, 34.05], [0.11, 5.43, 32.54], [-4.26, 5.54, 32.44]], "relaxed_positions_A": [[-4.16, 6.24, 6.93], [-2.09, 4.16, 7.28], [-2.08, 4.16, 9.25], [0.0, 8.32, 9.99], [-2.08, 6.24, 9.99], [-4.16, 6.24, 10.71], [-4.16, 6.24, 12.7], [-2.08, 4.16, 12.88], [-4.16, 6.24, 15.43], [-2.08, 4.16, 15.61], [-2.08, 4.16, 17.6], [-4.16, 4.16, 18.33], [-2.08, 6.24, 18.33], [-4.16, 6.24, 19.07], [-4.16, 6.24, 21.06], [-2.08, 4.16, 21.24], [-4.16, 6.24, 23.79], [-2.08, 4.16, 23.97], [-2.08, 4.16, 25.98], [-4.17, 4.17, 26.71], [-2.09, 6.25, 26.71], [-4.19, 6.26, 27.4], [-4.3, 6.48, 29.37], [-1.9, 3.9, 29.83], [-4.16, 10.4, 6.93], [-2.09, 8.32, 7.28], [-2.08, 8.32, 9.25], [-4.16, 8.32, 9.99], [-2.08, 10.4, 9.99], [-4.16, 10.41, 10.71], [-4.16, 10.41, 12.7], [-2.08, 8.33, 12.88], [-4.16, 10.41, 15.43], [-2.08, 8.33, 15.61], [-2.08, 8.33, 17.6], [-4.16, 8.33, 18.33], [-2.08, 10.41, 18.33], [-4.16, 10.41, 19.07], [-4.16, 10.41, 21.06], [-2.08, 8.33, 21.24], [-4.16, 10.41, 23.79], [-2.08, 8.33, 23.97], [-2.08, 8.32, 25.96], [-4.16, 8.31, 26.64], [-2.08, 10.4, 26.64], [-4.17, 10.4, 27.4], [-4.15, 10.44, 29.38], [-2.24, 8.32, 29.76], [0.01, 2.08, 6.93], [-6.25, 8.32, 7.28], [-6.24, 8.32, 9.25], [-4.16, 12.48, 9.99], [-6.24, 10.4, 9.99], [0.0, 2.08, 10.71], [0.0, 2.08, 12.7], [-6.24, 8.33, 12.88], [0.0, 2.08, 15.43], [-6.24, 8.33, 15.61], [-6.24, 8.33, 17.6], [0.0, 0.0, 18.33], [-6.24, 10.41, 18.33], [0.0, 2.08, 19.07], [0.0, 2.08, 21.06], [-6.24, 8.33, 21.24], [0.0, 2.08, 23.79], [-6.24, 8.33, 23.97], [-6.25, 8.33, 25.95], [-4.17, 12.48, 26.66], [2.08, 2.09, 26.66], [0.02, 2.06, 27.42], [0.07, 2.03, 29.39], [-6.39, 8.29, 29.94], [0.01, 6.24, 6.93], [2.08, 4.16, 7.28], [2.08, 4.16, 9.25], [0.0, 4.16, 9.99], [2.08, 6.24, 9.99], [0.0, 6.24, 10.71], [0.0, 6.24, 12.7], [2.08, 4.16, 12.88], [0.0, 6.24, 15.43], [2.08, 4.16, 15.61], [2.08, 4.16, 17.6], [0.0, 4.16, 18.33], [2.08, 6.24, 18.33], [0.0, 6.24, 19.07], [0.0, 6.24, 21.06], [2.08, 4.16, 21.24], [0.0, 6.24, 23.79], [2.08, 4.16, 23.97], [2.07, 4.17, 25.96], [-0.01, 4.18, 26.72], [-2.1, 2.09, 26.71], [-0.01, 6.25, 27.46], [-0.02, 6.33, 29.45], [2.2, 3.93, 29.85], [0.08, 1.32, 56.45], [-4.03, 9.41, 56.35], [2.79, 5.31, 54.42], [-2.54, 9.57, 54.34], [-6.21, 9.56, 54.93], [-1.93, 7.28, 53.33], [-1.97, 3.43, 53.3], [-6.26, 7.57, 53.07], [2.34, 3.16, 53.06], [-4.03, 7.43, 51.68], [0.12, 3.29, 51.68], [0.12, 7.44, 51.67], [0.12, 1.06, 50.27], [-4.05, 9.67, 50.25], [-0.04, 5.35, 50.08], [-3.92, 5.37, 50.07], [2.19, 5.37, 48.66], [-1.97, 9.52, 48.66], [-6.14, 9.53, 48.65], [-1.96, 7.3, 47.25], [-1.97, 3.42, 47.23], [-6.28, 7.43, 47.06], [2.33, 3.28, 47.05], [-4.05, 7.45, 45.65], [0.11, 3.28, 45.64], [0.11, 7.45, 45.63], [0.12, 1.06, 44.23], [-4.05, 9.67, 44.21], [-0.04, 5.35, 44.04], [-3.92, 5.37, 44.03], [2.19, 5.37, 42.63], [-1.97, 9.52, 42.62], [-6.14, 9.53, 42.61], [-1.96, 7.3, 41.21], [-1.97, 3.42, 41.19], [-6.28, 7.43, 41.03], [2.33, 3.28, 41.01], [-4.05, 7.45, 39.61], [0.11, 3.28, 39.6], [0.11, 7.45, 39.6], [0.12, 1.06, 38.2], [-4.05, 9.67, 38.17], [-0.04, 5.35, 38.01], [-3.92, 5.37, 37.99], [2.22, 5.31, 36.61], [-2.0, 9.52, 36.61], [-6.14, 9.55, 36.56], [-1.73, 7.32, 35.23], [-1.78, 3.03, 34.77], [-6.27, 7.44, 34.96], [2.36, 3.25, 34.92], [-3.94, 6.75, 34.04], [0.16, 4.72, 34.16], [0.24, 8.32, 33.72], [0.09, 5.99, 31.68], [-4.17, 5.96, 31.48]], "largest_force_eV_per_A": 0.059}, "notes_on_the_results": {"warnings": ["ZnGa₂Te₄'s bare levels, and so the dipole, are those of its partly filled plane, and may be far from a real surface's. So may the line-up, where the crystals hardly bond.", "The joined cell has rearranged, moving an atom of Ga in ZnGa₂Te₄ by 1.6 Å, and another search could end elsewhere."]}, "run_times": ["structure search with the learned potential PET-MAD and D3 (152 atoms): 206 s on 16 vCPUs (AMD EPYC).", "r²SCAN+rVV10 potentials and edges of a bulk crystal in our DFT code, 2 runs (7 to 8 atoms): 4 to 7 s each on 16 vCPUs (AMD EPYC).", "HSE06 band edges of a bulk crystal in our DFT code, 2 runs (7 to 8 atoms): 13 to 23 s each on 16 vCPUs (AMD EPYC).", "r²SCAN+rVV10 relaxation of a slab in our DFT code, 4 runs (56 to 152 atoms): 142 to 4,264 s each on 16 vCPUs (Intel Xeon).", "r²SCAN+rVV10 single point of a slab in our DFT code, 3 runs (56 to 152 atoms): 49 to 710 s each on 16 vCPUs (Intel Xeon)."]}